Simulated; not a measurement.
{"series": "Adsorption of the compounds MCp2 on Ge(100)-(2×1), with one Cl on each dimer atom", "what_changes": "the central atom M", "about": "These values are gathered from the members' own records, and the series may have further members that aren't given here. A pair of members is compared in the methods that have both. The methods disagree on it if two put it in opposite orders, each by more than any stated margin, and it's otherwise too close to tell if one is within that margin. Signs are counted likewise. A percentage is null where the mean size is within the margin. Agreement between methods doesn't show that they're right.", "quantities": [{"quantity": "adsorption energy, in eV", "methods_and_checks": ["Plane-wave PAW DFT, with one adsorbate in a periodic slab's cell. A learned potential proposed the poses, r²SCAN+rVV10 relaxed the best, and the other functionals took its lowest structure, which they relaxed again on metals and left as it was elsewhere, so another form may be lower in them. Each value is for the lowest structure found in which the adsorbate stays whole, counted from the clean slab and the free adsorbate, and is negative for binding. A member that reacted in every start, or in effect in its lowest structure, is missing. Reactions weren't searched for and no barrier was calculated, so a member with no remark on a lower product may be only metastable too. Members can also differ in their cell, as each one's coverage shows, and unlike surfaces in their slab's thickness and in how fully they're ended."], "members": [{"member": "MgCp2", "note": "0.8 per nm²; no bond to the surface; the search also met a lower product of a reaction, at -0.99 eV in r²SCAN+rVV10; its class is unchecked against measurements", "r²SCAN+rVV10": -0.51, "rev-vdW-DF2": -0.44, "RPBE-D3": -0.43, "HSE06-D3": -0.52, "ωB97M-V": -0.55}, {"member": "CoCp2", "note": "0.8 per nm²; no bond to the surface; on a denser k-mesh than usual; this state may have a partly filled band, so its energy may depend more than usual on the coverage; its class is unchecked against measurements; its own record has a doubt", "r²SCAN+rVV10": -1.08, "rev-vdW-DF2": -1.25, "RPBE-D3": -1.14}, {"member": "RuCp2", "note": "0.8 per nm²; no bond to the surface; its class is unchecked against measurements; its own record has a doubt", "r²SCAN+rVV10": -0.59, "rev-vdW-DF2": -0.51, "RPBE-D3": -0.51, "HSE06-D3": -0.56}], "agreement": {"margin": 0.05, "all methods": {"on_each_member's_sign": {"agree": 3, "disagree": 0}, "on_each_pair's_order": {"agree": 2, "disagree": 0, "too_close_to_tell": 1}}, "rev-vdW-DF2 against r²SCAN+rVV10": {"on_each_member's_sign": {"agree": 3, "disagree": 0}, "on_each_pair's_order": {"agree": 3, "disagree": 0}, "mean_difference": -0.00667, "mean_absolute_difference_as_percent_of_the_mean_size": 14.7, "mean_absolute_difference_in_changes_between_members_as_percent_of_their_mean_size": 43.9}, "RPBE-D3 against r²SCAN+rVV10": {"on_each_member's_sign": {"agree": 3, "disagree": 0}, "on_each_pair's_order": {"agree": 3, "disagree": 0}, "mean_difference": 0.0333, "mean_absolute_difference_as_percent_of_the_mean_size": 10.1, "mean_absolute_difference_in_changes_between_members_as_percent_of_their_mean_size": 24.6}, "HSE06-D3 against r²SCAN+rVV10": {"on_each_member's_sign": {"agree": 2, "disagree": 0}, "on_each_pair's_order": {"agree": 0, "disagree": 0, "too_close_to_tell": 1}, "mean_difference": 0.01, "mean_absolute_difference_as_percent_of_the_mean_size": 3.6, "mean_absolute_difference_in_changes_between_members_as_percent_of_their_mean_size": 50.0}}}]}